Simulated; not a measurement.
{"series": "Defects on a site of Si in 3C-SiC, at the charge +1", "what_changes": "the guest", "about": "These values are gathered from the members' own records, and the series may have further members that aren't given here. A pair of members is compared in the methods that have both. The methods disagree on it if two put it in opposite orders, each by more than any stated margin, and it's otherwise too close to tell if one is within that margin. Signs are counted likewise. A percentage is null where the mean size is within the margin. Agreement between methods doesn't show that they're right.", "quantities": [{"quantity": "the relaxation volume with the Fermi level tied to the conduction band's edge, in Å³", "methods_and_checks": ["Plane-wave PAW DFT, from supercells' stresses, with each method on its own lattice. Against measurements, and as a share of their mean size, HSE06 missed the volumes of 12 dopants in Si, Ge, GaAs and diamond by 20% on average, the pressure shifts of 16 levels in Si, Ge, GaAs and InP by 19%, and the traceless dipoles of 6 defects in Si and diamond by 26%, with every clear sign right. Most of those levels' shifts are largely the band's own. No other host was checked, and so no oxide or nitride."], "members": [{"member": "Ag on a site of Si", "HSE06": 7.6, "DD-r²SCAN": 7.8, "r²SCAN": 7.6}, {"member": "Au on a site of Si", "HSE06": 7.5, "DD-r²SCAN": 7.8, "r²SCAN": 7.7}, {"member": "Co on a site of Si", "HSE06": -1.1, "DD-r²SCAN": -0.9, "r²SCAN": -0.8}, {"member": "Cr on a site of Si", "HSE06": 0.5, "DD-r²SCAN": 0.8, "r²SCAN": 0.9}, {"member": "Cu on a site of Si", "HSE06": 2.5, "DD-r²SCAN": 2.5, "r²SCAN": 2.2}, {"member": "Fe on a site of Si", "HSE06": -0.2, "DD-r²SCAN": 0.0, "r²SCAN": -0.3}, {"member": "Ir on a site of Si", "HSE06": 4.8, "DD-r²SCAN": 5.1, "r²SCAN": 5.1}, {"member": "Mn on a site of Si", "HSE06": 0.8, "DD-r²SCAN": 1.0, "r²SCAN": 0.5}, {"member": "Mo on a site of Si", "HSE06": 5.4, "DD-r²SCAN": 5.7, "r²SCAN": 5.7}, {"member": "Nb on a site of Si", "HSE06": 6.7, "DD-r²SCAN": 7.0, "r²SCAN": 7.0}, {"member": "Ni on a site of Si", "HSE06": 0.2, "DD-r²SCAN": 0.4, "r²SCAN": 0.3}, {"member": "P on a site of Si", "HSE06": -3.1, "DD-r²SCAN": -2.9, "r²SCAN": -2.9}, {"member": "Pt on a site of Si", "HSE06": 5.4, "DD-r²SCAN": 5.7, "r²SCAN": 5.7}, {"member": "Rh on a site of Si", "HSE06": 3.7, "DD-r²SCAN": 3.9, "r²SCAN": 4.0}, {"member": "Ru on a site of Si", "HSE06": 3.9, "DD-r²SCAN": 4.1, "r²SCAN": 4.2}, {"member": "Sc on a site of Si", "HSE06": 8.8, "DD-r²SCAN": 8.9, "r²SCAN": 8.9}, {"member": "Ta on a site of Si", "HSE06": 6.9, "DD-r²SCAN": 7.1, "r²SCAN": 7.0}, {"member": "W on a site of Si", "HSE06": 6.1, "DD-r²SCAN": 6.3, "r²SCAN": 6.2}, {"member": "a vacancy of Si", "note": "The search met a lower arrangement of the same atoms, as another defect or with the host rebuilt, so this one is only metastable.", "HSE06": 3.0, "DD-r²SCAN": 3.1, "r²SCAN": 2.8}, {"member": "vanadium on a site of Si", "HSE06": 1.3, "DD-r²SCAN": 1.6, "r²SCAN": 1.6}], "agreement": {"margin": 0.7, "all methods": {"on_each_member's_sign": {"agree": 16, "disagree": 0, "too_close_to_tell": 4}, "on_each_pair's_order": {"agree": 166, "disagree": 0, "too_close_to_tell": 24}}, "DD-r²SCAN against HSE06": {"on_each_member's_sign": {"agree": 17, "disagree": 0, "too_close_to_tell": 3}, "on_each_pair's_order": {"agree": 171, "disagree": 0, "too_close_to_tell": 19}, "mean_difference": 0.215, "mean_absolute_difference_as_percent_of_the_mean_size": 5.4, "mean_absolute_difference_in_changes_between_members_as_percent_of_their_mean_size": 2.2}, "r²SCAN against HSE06": {"on_each_member's_sign": {"agree": 16, "disagree": 0, "too_close_to_tell": 4}, "on_each_pair's_order": {"agree": 166, "disagree": 0, "too_close_to_tell": 24}, "mean_difference": 0.135, "mean_absolute_difference_as_percent_of_the_mean_size": 5.7, "mean_absolute_difference_in_changes_between_members_as_percent_of_their_mean_size": 6.0}}}]}